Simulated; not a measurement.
{"series": "Adsorption of water and the alcohols, ROH, on bare monoclinic HfO₂(001)", "what_changes": "the group R", "about": "These values are gathered from the members' own records, and the series may have further members that aren't given here. A pair of members is compared in the methods that have both. The methods disagree on it if two put it in opposite orders, each by more than any stated margin, and it's otherwise too close to tell if one is within that margin. Signs are counted likewise. A percentage is null where the mean size is within the margin. Agreement between methods doesn't show that they're right.", "quantities": [{"quantity": "adsorption energy, in eV", "methods_and_checks": ["Plane-wave PAW DFT, with one adsorbate in a periodic slab's cell. A learned potential proposed the poses, r²SCAN+rVV10 relaxed the best, and the other functionals took its lowest structure, which they relaxed again on metals and left as it was elsewhere, so another form may be lower in them. Each value is for the lowest structure found in which the adsorbate stays whole, counted from the clean slab and the free adsorbate, and is negative for binding. A member that reacted in every start, or in effect in its lowest structure, is missing. Reactions weren't searched for and no barrier was calculated, so a member with no remark on a lower product may be only metastable too. Members can also differ in their cell, as each one's coverage shows, and unlike surfaces in their slab's thickness and in how fully they're ended."], "members": [{"member": "H2O", "note": "0.9 per nm²; O bonded to the surface's Hf at 2.30 Å, hydrogen-bonded; counted from a metastable form of the clean slab; the search also met a lower product of a reaction, at -2.58 eV in r²SCAN+rVV10", "r²SCAN+rVV10": -1.64, "rev-vdW-DF2": -1.41, "RPBE-D3": -1.13, "HSE06-D3": -1.51, "ωB97M-V": -1.61}, {"member": "MeOH", "note": "0.9 per nm²; O bonded to the surface's Hf at 2.31 Å, hydrogen-bonded; counted from a metastable form of the clean slab; the search also met a lower product of a reaction, at -2.82 eV in r²SCAN+rVV10", "r²SCAN+rVV10": -1.81, "rev-vdW-DF2": -1.57, "RPBE-D3": -1.28, "HSE06-D3": -1.69, "ωB97M-V": -1.79}, {"member": "EtOH", "note": "0.9 per nm²; O bonded to the surface's Hf at 2.32 Å, hydrogen-bonded; counted from a metastable form of the clean slab; the search also met a lower product of a reaction, at -2.78 eV in r²SCAN+rVV10", "r²SCAN+rVV10": -1.87, "rev-vdW-DF2": -1.62, "RPBE-D3": -1.35, "HSE06-D3": -1.77, "ωB97M-V": -1.88}, {"member": "iPrOH", "note": "0.9 per nm²; O bonded to the surface's Hf at 2.17 Å, hydrogen-bonded, with 1 Hf–O bond of the slab opened; counted from a metastable form of the clean slab; the search also met a lower product of a reaction, at -2.99 eV in r²SCAN+rVV10", "r²SCAN+rVV10": -2.39, "rev-vdW-DF2": -2.03, "RPBE-D3": -1.8, "HSE06-D3": -2.4, "ωB97M-V": -2.33}], "agreement": {"margin": 0.05, "all methods": {"on_each_member's_sign": {"agree": 4, "disagree": 0}, "on_each_pair's_order": {"agree": 5, "disagree": 0, "too_close_to_tell": 1}}, "rev-vdW-DF2 against r²SCAN+rVV10": {"on_each_member's_sign": {"agree": 4, "disagree": 0}, "on_each_pair's_order": {"agree": 5, "disagree": 0, "too_close_to_tell": 1}, "mean_difference": 0.27, "mean_absolute_difference_as_percent_of_the_mean_size": 14.0, "mean_absolute_difference_in_changes_between_members_as_percent_of_their_mean_size": 17.3}, "RPBE-D3 against r²SCAN+rVV10": {"on_each_member's_sign": {"agree": 4, "disagree": 0}, "on_each_pair's_order": {"agree": 6, "disagree": 0}, "mean_difference": 0.538, "mean_absolute_difference_as_percent_of_the_mean_size": 27.9, "mean_absolute_difference_in_changes_between_members_as_percent_of_their_mean_size": 10.8}, "HSE06-D3 against r²SCAN+rVV10": {"on_each_member's_sign": {"agree": 4, "disagree": 0}, "on_each_pair's_order": {"agree": 6, "disagree": 0}, "mean_difference": 0.085, "mean_absolute_difference_as_percent_of_the_mean_size": 4.7, "mean_absolute_difference_in_changes_between_members_as_percent_of_their_mean_size": 19.0}, "ωB97M-V against r²SCAN+rVV10": {"on_each_member's_sign": {"agree": 4, "disagree": 0}, "on_each_pair's_order": {"agree": 6, "disagree": 0}, "mean_difference": 0.025, "mean_absolute_difference_as_percent_of_the_mean_size": 1.6, "mean_absolute_difference_in_changes_between_members_as_percent_of_their_mean_size": 9.5}}}]}